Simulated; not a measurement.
{"property": "nucleation of a metal on a surface: a small cluster, flat against heaped", "metal": "Fe", "atoms": 3, "substrate": "bare AlN(10-10)", "series": ["Fe clusters on bare AlN(10-10), by the number of atoms", "Clusters of 3 atoms on bare AlN(10-10), by the metal", "Clusters of 3 Fe atoms, by the substrate"], "slab": "The slab was cut from the bulk crystal, with 4 bilayers and a bare, relaxed back. The lowest 2 are held. Its cell has 96 atoms.", "method": "Plane-wave PAW DFT, with a dipole correction, a 2×2 k-mesh and 0.03 eV of Gaussian smearing, from which the energies are extrapolated to none. r²SCAN+rVV10 (cutoff 510 eV) chose the structures. PBEsol (510 eV) and rev-vdW-DF2 (510 eV) relaxed those again wherever they give a value, with no wider search. All are on r²SCAN+rVV10's lattice. In the DFT code each final energy had a search for lower electronic states with collinear spins, which doesn't try every magnetic order. There is no spin–orbit, zero-point or thermal term, and no vibrations were calculated. The free atom is in each method's lowest state, which needn't be the real atom's.", "search": "The learned potentials PET-MAD-S v1.6.0 and PET-OMat-S v1.0.0 (with D3) and a third one relaxed 370 random, grown and altered starts, and any that split or came within 4.3 Å of its periodic image was dropped. r²SCAN+rVV10 at 450 eV on a 1×1 k-mesh shifted off Γ began to relax 14 of their low structures, and went on with 8, of which 3 had the full settings. A potential also chose some of the relaxations' steps, but every structure here ends on DFT's own forces (at most 0.06 eV/Å, or 0.08 in the other relaxed methods). In PBEsol and rev-vdW-DF2 the lone adatom is a lower one, at another site or spin than the one that is printed, from a separate search for its diffusion in the same cell. The clusters had no such search, so that is left out of the agreement on the binding's sign.", "definitions": "A cluster is heaped if an atom sits on top of others, or stands over 1.2 Å above one and clearly further from the slab, so an upright one counts. Any other is called flat, and can be tilted, puckered or even three-dimensional. Either may be a saddle. One under which a bond of the slab has parted counts apart, as reacted. Reactions, alloying and defects weren't searched for. But for their difference, the energies are of the lower of flat and heaped, and a positive binding is a gain.", "known_errors": "This method missed our own marks against measurements. In r²SCAN+rVV10, dimers' binding on metals had a median error of 47% (0.09 eV; always guessing the measured median gives 34%), too strong in 6 of 14, with the right sign in 10 of 11 changes over 0.1 eV. Lone atoms' binding, nearly all on metals, had a median error of 26% (0.53 eV; always guessing the measured median gives 15%), too strong in 21 of 26, with the right sign in 48 of 62 changes over 0.1 eV. Whether the flat cluster of six is the lower gave the observed wetting in 50 of 59 pairs, and wrongly said 'wets' in 9 and 'does not wet' in 0, while guessing that metals alone are wetted gets 50. No nitride, silica or passivated face was among these. A search of twice the effort from another seed, on 25 random pairs of this sort, ended over 0.1 eV lower for 8 of 129 structures and as much higher for 1 (by at most 1.2 eV, or 11% of that one's binding against free atoms). It found 6 forms that the first hadn't, and missed 3. With a denser mesh (and a metal one layer thicker) or a wider sheet, the binding per atom of 12 clusters of four against free atoms moved by at most 0.09 eV (2%). Heaped less flat moved by at most 0.11 eV (10% of its mean size), but for one case whose new search missed the lowest heap, by 2.0 eV.", "energies_eV": {"heaped less flat, for the whole cluster (positive if flat is lower)": {"r²SCAN+rVV10": 1.15, "PBEsol": 1.11, "rev-vdW-DF2": 1.05}, "binding per atom, against lone adatoms": {"r²SCAN+rVV10": 0.55, "PBEsol": 0.85, "rev-vdW-DF2": 0.83}, "binding of the last atom, against a lone adatom": {"r²SCAN+rVV10": 0.89, "PBEsol": 1.03, "rev-vdW-DF2": 0.98}, "energy per atom over the bulk metal": {"r²SCAN+rVV10": 1.61, "PBEsol": 1.85, "rev-vdW-DF2": 1.66}, "binding per atom, against free atoms": {"r²SCAN+rVV10": 3.27, "PBEsol": 3.81, "rev-vdW-DF2": 3.37}}, "agreement_on_the_sign": {"heaped less flat, for the whole cluster (positive if flat is lower)": "all 3 methods agree"}, "changes_of_form": ["Of the heaped structures that r²SCAN+rVV10 followed, 3 became flat. So the one that is given may be barely stable, or a saddle."], "structures_in_r²SCAN+rVV10": {"surface_cell_ang": [[10.56, 0.0], [-4.69, 8.77]], "flat": {"shape": "planar", "raised_atoms": 0, "distances_between_neighbours_ang": [2.23, 2.37, 2.37], "each_atom's_nearest_in_the_slab_ang": ["N 1.89", "Al 2.66, Al 2.66", "N 1.89"], "heights_over_the_clean_slab's_highest_atom_but_H_ang": [1.79, 2.24, 1.79], "largest_move_of_a_slab_atom_but_H_ang": 0.28, "bader_charge_e": -0.02, "atoms'_Hirshfeld_moments_muB": [3.3, 3.3, 3.3], "moment_of_the_cell_muB": 10.0, "highest_filled_and_lowest_empty_level_on_the_mesh_from_the_vacuum_eV": [-4.2, -3.27], "binding_within_the_cluster_lifted_off_and_frozen_eV": 4.26, "binding_of_that_frozen_cluster_to_the_slab_eV": 5.56, "distance_to_its_periodic_image_ang": 8.0, "atoms_from_its_middle_ang": ["Fe -1.31 0.08 -0.15", "Fe 0.64 -1.20 0.30", "Fe 0.66 1.13 -0.15"], "nearest_slab_atoms_ang": ["N 1.12 1.21 -1.98", "N -1.63 -0.26 -1.98", "Al -0.67 -1.89 -1.91", "Al 1.94 -0.49 -1.91", "Al -0.54 1.01 -2.82", "N 0.92 -1.72 -2.87", "Al 2.24 2.48 -2.74", "Al -3.31 -0.48 -2.74"]}, "heaped": {"shape": "planar", "raised_atoms": 1, "distances_between_neighbours_ang": [2.3, 2.32, 2.38], "each_atom's_nearest_in_the_slab_ang": ["N 4.02", "N 2.06, N 2.06", "Al 2.61, Al 2.61"], "heights_over_the_clean_slab's_highest_atom_but_H_ang": [3.7, 1.46, 2.06], "largest_move_of_a_slab_atom_but_H_ang": 0.26, "bader_charge_e": -0.06, "atoms'_Hirshfeld_moments_muB": [3.8, 3.1, 3.1], "moment_of_the_cell_muB": 10.0, "highest_filled_and_lowest_empty_level_on_the_mesh_from_the_vacuum_eV": [-4.05, -3.1], "binding_within_the_cluster_lifted_off_and_frozen_eV": 4.26, "binding_of_that_frozen_cluster_to_the_slab_eV": 4.41, "distance_to_its_periodic_image_ang": 7.7, "atoms_from_its_middle_ang": ["Fe -0.19 0.35 1.29", "Fe -0.43 0.81 -0.95", "Fe 0.62 -1.16 -0.35"], "nearest_slab_atoms_ang": ["N -1.87 0.39 -2.36", "N 0.71 1.77 -2.36", "Al -0.86 1.62 -3.34", "Al -0.99 -1.27 -2.39", "Al 1.61 0.11 -2.39", "N 0.60 -1.13 -3.37"]}}, "lone_adatom": {"binding_against_the_free_atom_eV": {"r²SCAN+rVV10": 2.73, "PBEsol": 2.96, "rev-vdW-DF2": 2.54}, "in_r²SCAN+rVV10": {"each_atom's_nearest_in_the_slab_ang": ["N 1.95"], "heights_over_the_clean_slab's_highest_atom_but_H_ang": [1.66], "largest_move_of_a_slab_atom_but_H_ang": 0.26, "bader_charge_e": 0.02, "atoms'_Hirshfeld_moments_muB": [3.8], "moment_of_the_cell_muB": 4.0, "highest_filled_and_lowest_empty_level_on_the_mesh_from_the_vacuum_eV": [-4.48, -2.86]}}, "free_atom's_unpaired_electrons": {"r²SCAN+rVV10": 4.0, "PBEsol": 4.0, "rev-vdW-DF2": 4.0, "HSE06+D3(BJ)": 4.0}, "bulk_metal_cohesive_energy_eV": {"r²SCAN+rVV10": 4.88, "PBEsol": 5.66, "rev-vdW-DF2": 5.03}, "clean_slab_in_r²SCAN+rVV10": {"band_edges_from_the_vacuum_on_a_2x2_mesh_through_Gamma_eV": [-5.83, -2.68]}, "other_runs": "Those of the lone adatom, the clean slab and the other references are in this pair's record of two atoms, and each smaller cluster's in its own.", "run_times": ["relaxations with a learned potential, and not DFT, 4 runs (99 atoms): 1 to 11 s each on one shared H100.", "search for a cluster's structures on the learned potential PET-MAD-S v1.6.0 (99 atoms): 527 s on 8 vCPUs (AMD EPYC).", "search for a cluster's structures on the learned potential PET-OMat-S v1.0.0 (99 atoms): 355 s on 8 vCPUs (AMD EPYC).", "r²SCAN+rVV10 points of a first look at a cluster, in the DFT code, 4 runs (99 atoms): 10 to 12 s each on one H100.", "r²SCAN+rVV10 points of a first look at a cluster (first steps chosen on PET-MAD-S v1.6.0, corrected to them), in the DFT code, 7 runs (99 atoms): 18 to 31 s each on one H100.", "r²SCAN+rVV10 points of a first look at a cluster (first steps chosen on PET-OMat-S v1.0.0, corrected to them), in the DFT code, 3 runs (99 atoms): 17 to 19 s each on one H100.", "r²SCAN+rVV10 points that relax a cluster, in the DFT code, 2 runs (99 atoms): 10 to 12 s each on one H100.", "r²SCAN+rVV10 points that relax a cluster (first steps chosen on PET-OMat-S v1.0.0, corrected to them), in the DFT code, 3 runs (99 atoms): 13 to 44 s each on one H100.", "r²SCAN+rVV10 points that relax a cluster (first steps chosen on PET-MAD-S v1.6.0, corrected to them), in the DFT code, 3 runs (99 atoms): 31 to 47 s each on one H100.", "r²SCAN+rVV10 points that relax a cluster, with the search for lower states, in the DFT code, 2 runs (99 atoms): 32 s each on one H100.", "r²SCAN+rVV10 points that relax a cluster, with the search for lower states (first steps chosen on PET-MAD-S v1.6.0, corrected to them), in the DFT code (99 atoms): 43 s on one H100.", "PBEsol points that relax a cluster, with the search for lower states, in the DFT code, 2 runs (99 atoms): 23 to 57 s each on one H100.", "rev-vdW-DF2 points that relax a cluster, with the search for lower states, in the DFT code, 2 runs (99 atoms): 27 to 36 s each on one H100.", "r²SCAN+rVV10 single points of a cluster lifted off its slab, with the search for lower states, in the DFT code, 2 runs (3 atoms): 17 to 21 s each on one H100."]}